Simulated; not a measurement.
{"property": "segregation of a dopant, solute or vacancy to a planar fault", "host": "Mo", "host_structure": "bcc", "fault": "coherent twin boundary on (1 1 2)", "guest": "Ag on a site of Mo", "series": ["Guests on sites of Mo at the coherent twin boundary on (1 1 2) in bcc Mo"], "definition": "A segregation energy is that of the cell with the guest at a site, less that with it at the reference, 9.0 Å from the fault's middle. A negative one means that the fault binds the guest. The crystal is mirrored across the boundary.", "method": "r²SCAN, with plane waves and PAW, in a fixed periodic cell of 168 sites, in which the faults lie 18 Å apart and the guest 8.9 Å from its images. The learned potential PET-MAD, which knows no charge, relaxed 15 starts, with the guest or its neighbours pushed off each site. r²SCAN relaxed every atom, from each ideal site, keeping each start's symmetry, with each grain's centre held sideways, and also the joint centre of the two twin planes. The plane waves faded out smoothly about a cutoff of 450 eV, with Gaussian smearing of 0.2 eV, and energies are taken to zero width. It was relaxed on 4×4×1 k-points, and its energy is on 7×7×2. The DFT code's search for lower electronic states ran on each final structure, on the coarser mesh, and included magnetic ones. PBEsol and RPBE repeated the main sites as single points on r²SCAN's structures, at 330 and 330 eV. The structures were scaled by 0.993 for PBEsol and 1.008 for RPBE, which brings the pure host to that functional's own volume. There is no spin–orbit coupling, and no vibration or temperature. Neighbours are listed out to 3.33 Å, or to 1.22 times the nearest one's distance if that is more.", "known_errors": "These segregation energies haven't been checked against measurements. Wider or longer cells, or denser k-meshes, moved the energies of ten substitutional solutes in nonmagnetic elemental metals by 0.005 eV (5%) on average, and at most by 0.02. Larger cells weren't tried in compounds. A search with three times the starts and no symmetry changed one of 13 cases drawn at random, none of them an interstitial, by over 0.01 eV. That was Ni in TiN, by 0.06, which can leave its site in several directions. A metal's expansion is an estimate, corrected by the finer mesh's stress and a guessed stiffness, and can differ by 0.05 Å from its relaxed structure's.", "segregation_energy_on_the_site_nearest_the_fault's_middle_eV": {"r2SCAN": -0.316, "PBEsol": -0.295, "RPBE": -0.287}, "agreement": "The methods agree on the sign. They span 0.029, or 10% of their mean size.", "lowest_site_near_the_fault": {"height_ang": -1.36, "segregation_energy_eV": {"r2SCAN": -0.41, "PBEsol": -0.387, "RPBE": -0.368}}, "sites": [{"height_ang": 0.0, "segregation_energy_eV": {"r2SCAN": -0.316, "PBEsol": -0.295, "RPBE": -0.287}, "r2SCAN": {"without_the_guest": {"neighbours_ang": "2 Mo at 2.729, 2 Mo at 2.762, 4 Mo at 2.767, 4 Mo at 3.171, 2 Mo at 3.186", "bader_charge_e": 0.0}, "neighbours_ang": "1 Mo at 2.782, 2 Mo at 2.788, 4 Mo at 2.826, 1 Mo at 2.880, 4 Mo at 3.096, 2 Mo at 3.210", "move_off_the_site_ang": 0.08, "bader_charge_e": -0.63, "segregation_on_the_coarser_mesh_eV": -0.318}}, {"height_ang": -1.36, "segregation_energy_eV": {"r2SCAN": -0.41, "PBEsol": -0.387, "RPBE": -0.368}, "r2SCAN": {"without_the_guest": {"neighbours_ang": "1 Mo at 2.698, 3 Mo at 2.711, 2 Mo at 2.729, 2 Mo at 2.767, 1 Mo at 3.130, 2 Mo at 3.143, 2 Mo at 3.171", "bader_charge_e": -0.02}, "neighbours_ang": "1 Mo at 2.708, 2 Mo at 2.755, 1 Mo at 2.778, 1 Mo at 2.784, 1 Mo at 2.814, 2 Mo at 2.837, 1 Mo at 3.070, 4 Mo at 3.118", "move_off_the_site_ang": 0.05, "bader_charge_e": -0.63, "segregation_on_the_coarser_mesh_eV": -0.426}}, {"height_ang": -2.61, "segregation_energy_eV": {"r2SCAN": -0.018}, "r2SCAN": {"without_the_guest": {"neighbours_ang": "2 Mo at 2.711, 1 Mo at 2.719, 2 Mo at 2.729, 2 Mo at 2.734, 1 Mo at 2.762, 4 Mo at 3.143, 1 Mo at 3.150, 1 Mo at 3.186", "bader_charge_e": 0.01}, "neighbours_ang": "3 Mo at 2.776, 4 Mo at 2.800, 1 Mo at 2.808, 2 Mo at 3.077, 2 Mo at 3.118, 1 Mo at 3.128, 1 Mo at 3.179", "move_off_the_site_ang": 0.02, "bader_charge_e": -0.61, "segregation_on_the_coarser_mesh_eV": -0.038}}, {"height_ang": -7.75, "segregation_energy_eV": {"r2SCAN": 0.017}, "r2SCAN": {"without_the_guest": {"neighbours_ang": "7 Mo at 2.728, 1 Mo at 2.735, 6 Mo at 3.150", "bader_charge_e": 0.0}, "neighbours_ang": "8 Mo at 2.793, 6 Mo at 3.112", "move_off_the_site_ang": 0.01, "bader_charge_e": -0.61, "segregation_on_the_coarser_mesh_eV": 0.005}}, {"height_ang": -9.04, "role": "the reference", "stands_at_eV": 0.0, "r2SCAN": {"without_the_guest": {"neighbours_ang": "8 Mo at 2.728, 6 Mo at 3.150", "bader_charge_e": 0.0}, "neighbours_ang": "8 Mo at 2.792, 4 Mo at 3.110, 2 Mo at 3.116", "move_off_the_site_ang": 0.0, "bader_charge_e": -0.61}}], "relaxation_volume_at_the_reference_from_the_cell's_pressure_r2SCAN_ang3": 1.3, "clean_fault_r2SCAN": {"energy_mJ_per_m2": 637, "expansion_along_the_normal_ang": 0.07, "volume_for_each_site_ang3": 15.7}, "perfect_crystal_r2SCAN": {"space_group": "Im-3m (229)", "unstrained_cell_to_which_the_indices_refer": {"a_ang": 3.151, "b_ang": 3.151, "c_ang": 3.151, "alpha": 90.0, "beta": 90.0, "gamma": 90.0}, "bulk_modulus_at_fixed_shape_and_sites_GPa": 272}, "structures_r2SCAN": {"about": "The atoms are those nearest the guest, in Å from it, with z along the fault's normal.", "cell_ang": [[0.0, -8.912, 0.0], [8.186, 4.456, 0.0], [0.0, 0.0, 36.151]], "at_a_height_of_0.0_ang": ["Ag 0.000 0.000 0.000", "Mo -2.782 0.000 0.000", "Mo -0.825 0.000 -2.663", "Mo -0.825 0.000 2.663", "Mo 1.026 -2.254 -1.362", "Mo 1.026 -2.254 1.362", "Mo 1.026 2.254 -1.362", "Mo 1.026 2.254 1.362", "Mo 2.880 0.000 0.000", "Mo -1.708 2.206 -1.342", "Mo -1.708 2.206 1.342", "Mo -1.708 -2.206 -1.342", "Mo -1.708 -2.206 1.342", "Mo 1.888 0.000 -2.596", "Mo 1.888 0.000 2.596", "Mo -3.561 0.000 -2.609", "Mo -3.561 0.000 2.609", "Mo 0.089 4.456 0.000", "Mo 0.098 -2.231 -3.907", "Mo 0.098 -2.231 3.907", "Mo 0.098 2.231 -3.907", "Mo 0.098 2.231 3.907", "Mo 3.737 -2.220 -1.365", "Mo 3.737 -2.220 1.365", "Mo 3.737 2.220 -1.365", "Mo 3.737 2.220 1.365"], "at_the_reference": ["Ag 0.000 0.000 0.000", "Mo -0.921 0.000 -2.634", "Mo 2.791 0.000 -0.003", "Mo 0.921 0.000 2.634", "Mo -2.791 0.000 0.003", "Mo -0.932 2.282 1.314", "Mo 0.932 2.282 -1.314", "Mo -0.932 -2.282 1.314", "Mo 0.932 -2.282 -1.314", "Mo -1.798 2.196 -1.270", "Mo 1.798 2.196 1.270", "Mo -1.798 -2.196 -1.270", "Mo 1.798 -2.196 1.270", "Mo -1.798 0.000 2.545", "Mo 1.798 0.000 -2.545", "Mo 0.000 -4.456 0.000", "Mo -3.640 -2.227 1.291", "Mo 3.640 2.227 -1.291", "Mo -3.640 2.227 1.291", "Mo 3.640 -2.227 -1.291", "Mo 3.646 0.000 2.573", "Mo -3.646 0.000 -2.573", "Mo 0.003 2.233 3.870", "Mo -0.003 2.233 -3.870", "Mo 0.003 -2.233 3.870", "Mo -0.003 -2.233 -3.870"]}, "run_times": ["r²SCAN relaxation of the perfect crystal, in the DFT code (1 atoms): 13 s on 8 vCPUs (AMD EPYC).", "a search of a boundary's structures on the learned potential PET-MAD (28 atoms): 36 s on 16 vCPUs (Intel Xeon).", "r²SCAN relaxation of a fault, with single points of it and of the perfect crystal, in the DFT code, in which at least one calculation stopped for want of memory (28 atoms): 1,728 s on 16 vCPUs (AMD EPYC).", "a search of a guest's sites and forms on the learned potential PET-MAD (168 atoms): 35 s on 16 vCPUs (Intel Xeon).", "r²SCAN runs of the wide cell without a guest, in the DFT code, 2 runs (168 atoms): 211 to 1,948 s each on 16 vCPUs (AMD EPYC).", "r²SCAN relaxation and single point of a guest at one site, in the DFT code, 5 runs (168 atoms): 1,738 to 2,425 s each on 32 vCPUs (AMD EPYC).", "PBEsol search for the perfect crystal's volume, in the DFT code (1 atoms): 5 s on 8 vCPUs (AMD EPYC).", "PBEsol single points on r²SCAN's structures, in the DFT code, 3 runs (168 atoms): 1,591 to 2,085 s each on 16 vCPUs (Intel Xeon).", "RPBE search for the perfect crystal's volume, in the DFT code (1 atoms): 6 s on 8 vCPUs (AMD EPYC).", "RPBE single points on r²SCAN's structures, in the DFT code, 3 runs (168 atoms): 1,694 to 2,621 s each on 16 vCPUs (AMD EPYC, Intel Xeon)."]}